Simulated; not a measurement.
{"formula": "RbHfSe2F", "space_group": "P2_1/m", "property": "band gap", "method": {"name": "HSE06, without phonons or spin–orbit coupling, but for the values that name the coupling", "program": "dft", "known_error": "In our tests on 150 semiconductors to which it gave 1 to 4 eV, HSE06 missed the measured gap by 0.3 eV on average, and was up to about 1 eV too narrow in ionic ones."}, "notes": ["The change that spin–orbit coupling makes to the gap is from HSE06 made self-consistent with it.", "In our tests on 16 gaps under 4 eV, HSE06 with the coupling was 0.2 eV narrower than measured on average, and it can be 1 eV narrower in an ionic crystal."], "structure": {"cell": {"a": 7.849, "b": 3.86, "c": 9.106, "beta": 108.24}, "sites": [["Rb", "2e", 0.1877, 0.25, 0.3012], ["Hf", "2e", 0.3304, 0.25, 0.8232], ["Se", "2e", 0.6494, 0.25, 0.3655], ["Se", "2e", 0.6909, 0.25, 0.9706], ["F", "2e", 0.066, 0.25, 0.7553]], "relaxed_in": "r²SCAN+rVV10", "starting_structure": "a guess, made by putting other elements into a known structure and scaling its cell"}, "values": {"band_gap_eV": 2.15, "gap_type": "direct", "valence_top_at": "Γ", "conduction_bottom_at": "Γ", "least_direct_gap_eV": 2.15, "band_gap_with_spin_orbit_eV": 2.06, "least_direct_gap_with_spin_orbit_eV": 2.06}, "ground_state": {"method": "r²SCAN+rVV10", "program": "dft", "energy_above_hull_meV_per_atom": 0, "band_gap_eV": 1.7, "band_gap_with_spin_orbit_eV": 1.62, "magnetic_order": "none"}, "run_times": {"this_property": ["HSE06 single point with band energies (10 atoms, 48 k-points, bands at 2 k-points): 38 s on 16 vCPUs (Intel Xeon).", "HSE06 single point (10 atoms, 18 k-points): 9 s on 16 vCPUs (Intel Xeon).", "HSE06+SOC single point (10 atoms, 18 k-points): 89 s on 16 vCPUs (Intel Xeon).", "Together these used 36 vCPU-minutes."]}}